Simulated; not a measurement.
{"series": "Single impacts of Ar on amorphous SiO₂ with 1.4 free OH per nm², along the normal, aimed at a point 0.1 Å from the highest Si atom", "what_changes": "the impact's energy", "about": "These values are gathered from the members' own records, and the series may have further members that aren't given here. A pair of members is compared in the methods that have both. The methods disagree on it if two put it in opposite orders, each by more than any stated margin, and it's otherwise too close to tell if one is within that margin. Signs are counted likewise. A percentage is null where the mean size is within the margin. Agreement between methods doesn't show that they're right.", "quantities": [{"quantity": "the share of its energy that the projectile takes away, in %", "methods_and_checks": ["Each value is from one trajectory of a neutral atom into a slab at rest, by Born–Oppenheimer dynamics in VASP in the functional that is named. It hasn't been checked against measurements. The periodic cells are small, which can change what leaves and the damage. Such cells were tested against much larger ones with Ar, on a learned potential. Where either cell lost an atom off its top, both lost as many in about 70%. The counts of broken bonds differed by 28% of their mean. Bonds are judged by distance."], "members": [{"member": "15 eV", "note": "In r²SCAN: The Ar is reflected, and keeps 2.55 eV (17.0% of its energy). Nothing else leaves within 181 fs. No bond is left broken or new. Its own record lists a doubt.", "r²SCAN": 17.0}, {"member": "25 eV", "note": "In r²SCAN: The Ar is reflected, and keeps 3.37 eV (13.5% of its energy). Nothing else leaves within 513 fs. No bond is left broken or new. Its own record lists a doubt.", "r²SCAN": 13.5}, {"member": "35 eV", "note": "In r²SCAN: The Ar is reflected, and keeps 3.74 eV (10.7% of its energy). Nothing else leaves within 535 fs. Once relaxed, atoms of the slab that have moved by over 1 Å: 1 Si, 4 O and 2 H (the deepest began 1.0 Å beneath the host's top). The furthest move is 2.27 Å. Bonds between its remaining atoms that are broken: 1 Si–O. New ones: 1 Si–O (1.80 Å). Its own record lists a doubt.", "r²SCAN": 10.7}, {"member": "50 eV", "note": "In r²SCAN: The Ar is reflected, and keeps 3.46 eV (6.9% of its energy). Nothing else leaves within 370 fs. Once relaxed, atoms of the slab that have moved by over 1 Å: 2 Si, 7 O and 3 H (the deepest began 3.4 Å beneath the host's top), of which 1 took a like atom's place. The furthest move is 5.16 Å. Bonds between its remaining atoms that are broken: 3 Si–O and 1 O–H. New ones: 3 Si–O and 1 O–H (0.97 to 1.83 Å). Its own record lists a doubt.", "r²SCAN": 6.9}, {"member": "75 eV", "note": "In r²SCAN: The Ar is reflected, and keeps 2.03 eV (2.7% of its energy). Knocked out through the back: O. The impact reaches the slab's back, so the slab wasn't relaxed. Its own record lists a doubt.", "r²SCAN": 2.7}]}, {"quantity": "the projectile's greatest depth beneath the host's highest atom, in Å", "methods_and_checks": ["Each value is from one trajectory of a neutral atom into a slab at rest, by Born–Oppenheimer dynamics in VASP in the functional that is named. It hasn't been checked against measurements."], "members": [{"member": "15 eV", "note": "Its own record lists a doubt.", "r²SCAN": -0.55}, {"member": "25 eV", "note": "Its own record lists a doubt.", "r²SCAN": -0.35}, {"member": "35 eV", "note": "Its own record lists a doubt.", "r²SCAN": -0.22}, {"member": "50 eV", "note": "Its own record lists a doubt.", "r²SCAN": -0.09}, {"member": "75 eV", "note": "Its own record lists a doubt.", "r²SCAN": 0.08}]}, {"quantity": "the greatest kinetic energy of any of the slab's atoms, in eV", "methods_and_checks": ["Each value is from one trajectory of a neutral atom into a slab at rest, by Born–Oppenheimer dynamics in VASP in the functional that is named. It hasn't been checked against measurements."], "members": [{"member": "15 eV", "note": "Its own record lists a doubt.", "r²SCAN": 3.73}, {"member": "25 eV", "note": "Its own record lists a doubt.", "r²SCAN": 5.43}, {"member": "35 eV", "note": "Its own record lists a doubt.", "r²SCAN": 7.66}, {"member": "50 eV", "note": "Its own record lists a doubt.", "r²SCAN": 13.67}, {"member": "75 eV", "note": "Its own record lists a doubt.", "r²SCAN": 27.55}]}, {"quantity": "the potential energy at the step with the greatest force on the projectile, in eV", "methods_and_checks": ["Single points in VASP on structures from one r²SCAN trajectory for each member, counted from the slab at rest and the projectile far away. All the methods share those structures, and what an impact leaves is partly chance, so their agreement doesn't make a jump between members a trend. No such energy has been checked against a measurement."], "members": [{"member": "15 eV", "note": "Its own record lists a doubt.", "r²SCAN": 7.45, "r²SCAN+rVV10": 7.33, "PBEsol": 7.04, "RPBE": 7.96}, {"member": "25 eV", "note": "Its own record lists a doubt.", "r²SCAN": 11.99, "r²SCAN+rVV10": 11.87, "PBEsol": 11.43, "RPBE": 12.54}, {"member": "35 eV", "note": "Its own record lists a doubt.", "r²SCAN": 16.41, "r²SCAN+rVV10": 16.29, "PBEsol": 15.74, "RPBE": 16.98}, {"member": "50 eV", "note": "Its own record lists a doubt.", "r²SCAN": 24.08, "r²SCAN+rVV10": 23.96, "PBEsol": 23.24, "RPBE": 24.65}, {"member": "75 eV", "note": "Its own record lists a doubt.", "r²SCAN": 36.12, "r²SCAN+rVV10": 36.01, "PBEsol": 35.02, "RPBE": 36.66}], "agreement": {"margin": 0.2, "all methods": {"on_each_member's_sign": {"agree": 5, "disagree": 0}, "on_each_pair's_order": {"agree": 10, "disagree": 0}}, "r²SCAN+rVV10 against r²SCAN": {"on_each_member's_sign": {"agree": 5, "disagree": 0}, "on_each_pair's_order": {"agree": 10, "disagree": 0}, "mean_difference": -0.118, "mean_absolute_difference_as_percent_of_the_mean_size": 0.6, "mean_absolute_difference_in_changes_between_members_as_percent_of_their_mean_size": 0.0}, "PBEsol against r²SCAN": {"on_each_member's_sign": {"agree": 5, "disagree": 0}, "on_each_pair's_order": {"agree": 10, "disagree": 0}, "mean_difference": -0.716, "mean_absolute_difference_as_percent_of_the_mean_size": 3.7, "mean_absolute_difference_in_changes_between_members_as_percent_of_their_mean_size": 2.4}, "RPBE against r²SCAN": {"on_each_member's_sign": {"agree": 5, "disagree": 0}, "on_each_pair's_order": {"agree": 10, "disagree": 0}, "mean_difference": 0.548, "mean_absolute_difference_as_percent_of_the_mean_size": 2.9, "mean_absolute_difference_in_changes_between_members_as_percent_of_their_mean_size": 0.2}}}, {"quantity": "the lasting energy of the relaxed slab and of all that left it, in eV", "methods_and_checks": ["Single points in VASP on structures from one r²SCAN trajectory for each member, counted from the slab at rest and the projectile far away. All the methods share those structures, and what an impact leaves is partly chance, so their agreement doesn't make a jump between members a trend. No such energy has been checked against a measurement. The periodic cells are small, which can change what leaves and the damage. Such cells were tested against much larger ones with Ar, on a learned potential. Where either cell lost an atom off its top, both lost as many in about 70%. The counts of broken bonds differed by 28% of their mean. Bonds are judged by distance."], "members": [{"member": "15 eV", "note": "No bond is left broken or new. Its own record lists a doubt."}, {"member": "25 eV", "note": "No bond is left broken or new. Its own record lists a doubt."}, {"member": "35 eV", "note": "Its own record lists a doubt.", "r²SCAN": 2.65, "r²SCAN+rVV10": 2.57, "PBEsol": 2.66, "RPBE": 2.92}, {"member": "50 eV", "note": "Its own record lists a doubt.", "r²SCAN": 4.9, "r²SCAN+rVV10": 4.8, "PBEsol": 4.7, "RPBE": 5.06}, {"member": "75 eV", "note": "The impact reaches the slab's back, so the slab wasn't relaxed. Its own record lists a doubt."}], "agreement": {"margin": 0.3, "all methods": {"on_each_member's_sign": {"agree": 2, "disagree": 0}, "on_each_pair's_order": {"agree": 1, "disagree": 0}}, "r²SCAN+rVV10 against r²SCAN": {"on_each_member's_sign": {"agree": 2, "disagree": 0}, "on_each_pair's_order": {"agree": 1, "disagree": 0}, "mean_difference": -0.09, "mean_absolute_difference_as_percent_of_the_mean_size": 2.4, "mean_absolute_difference_in_changes_between_members_as_percent_of_their_mean_size": 0.9}, "PBEsol against r²SCAN": {"on_each_member's_sign": {"agree": 2, "disagree": 0}, "on_each_pair's_order": {"agree": 1, "disagree": 0}, "mean_difference": -0.095, "mean_absolute_difference_as_percent_of_the_mean_size": 2.8, "mean_absolute_difference_in_changes_between_members_as_percent_of_their_mean_size": 9.3}, "RPBE against r²SCAN": {"on_each_member's_sign": {"agree": 2, "disagree": 0}, "on_each_pair's_order": {"agree": 1, "disagree": 0}, "mean_difference": 0.215, "mean_absolute_difference_as_percent_of_the_mean_size": 5.7, "mean_absolute_difference_in_changes_between_members_as_percent_of_their_mean_size": 4.9}}}]}